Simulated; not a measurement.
{"step": "C2H5* → C2H4* + H*", "face": "CoAl(110)", "method": "r²SCAN+rVV10 single points in two plane-wave PAW programs, our DFT code and VASP 6.6.1 (at 600 eV, mostly on its GW or hard potentials, with real-space projectors and from a rough start in RPBE), on a saddle and the minima on its two sides, as rev-vdW-DF2 made them from a learned potential's path. They share the slab of 64 atoms, the k-mesh and the smearing. Both values are without spin, so that they can be compared. rev-vdW-DF2 found no moment at the saddle, though r²SCAN may have a lower, magnetic state. The minima needn't be the lowest states of the reactants and products, and a star marks what is adsorbed. This tests the programs, and says nothing of the functional's own error.", "bonded": {"before": "C to 1 Al and 2 Co; H to 1 Co (×2); C to 1 Co", "top": "C to 1 Al and 2 Co; H to 1 Co (×2); C to 1 Co", "after": "C to 1 Al and 2 Co; H to 1 Co; C to 1 Co; H to 1 Al and 2 Co"}, "top_above_the_minimum_before_it_eV": {"our DFT code": 0.055, "VASP": 0.058, "difference": "0.003 eV, of values near zero"}, "top_above_the_minimum_after_it_eV": {"our DFT code": 0.666, "VASP": 0.665, "difference": "0.001 eV, 0.2% of their mean size"}, "run_times": ["r²SCAN+rVV10 single point on a slab in our DFT code, with a search for lower electronic states, 3 runs (71 atoms): 110 to 118 s each on 16 vCPUs (AMD EPYC)."]}